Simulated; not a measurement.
{"formula": "Sr2Pb(OH)8", "space_group": "P2_1/c", "property": "effective masses", "method": {"name": "r²SCAN without spin–orbit coupling or phonons, as the bare bands' conductivity masses, averaged over each edge's carriers at 300 K", "program": "The DFT code and BoltzTraP2 26.3.1", "known_error": "We have no test on bands as narrow as its holes', whose masses depend strongly on the functional, and whose real carriers often hop as small polarons, while in our tests the electrons' masses of 12 semiconductors were 8% off HSE06's."}, "notes": ["A carrier's mass is the harmonic mean over directions.", "The distance to the next band is the least at one k-point, among the states within 0.1 eV of the edge.", "Spin–orbit coupling on its heavy atoms can change the masses markedly.", "The remaining notes are on the crystal's structure and ground state.", "The gap in r²SCAN is typically 20 to 30% too narrow, by our tests."], "structure": {"cell": {"a": 6.054, "b": 11.172, "c": 6.165, "beta": 112.5}, "sites": [["Sr", "4e", 0.2785, 0.1303, 0.6039], ["Pb", "2a", 0, 0, 0], ["O", "4e", 0.024, 0.1791, 0.8635], ["O", "4e", 0.1199, 0.5617, 0.2319], ["O", "4e", 0.3652, 0.0297, 0.2487], ["O", "4e", 0.4407, 0.7245, 0.4699], ["H", "4e", 0.1361, 0.7046, 0.7388], ["H", "4e", 0.2396, 0.6242, 0.3181], ["H", "4e", 0.3601, 0.7427, 0.0647], ["H", "4e", 0.4295, 0.0871, 0.17]], "relaxed_in": "r²SCAN", "starting_structure": "a guess, made by putting other elements into another crystal's structure, and relaxing or resizing it with learned potentials"}, "values": {"electron_mass_mₑ": 0.66, "electron_masses_by_direction_mₑ": {"at 9° from a": 0.55, "along b": 0.71, "at 9° from the normal to the ab plane": 0.75}, "electron_density_of_states_mass_mₑ": 0.64, "effective_density_of_conduction_states_at_300_K_per_cm3": 1.3e+19, "conduction_bottom_at": "Γ", "distance_to_the_next_conduction_band_eV": 0.45, "hole_mass_mₑ": 8.5, "hole_masses_by_direction_mₑ": {"at 7° from c": 7.0, "along b": 9.4, "at 7° from the normal to the bc plane": 9.7}, "hole_density_of_states_mass_mₑ": 9.9, "effective_density_of_valence_states_at_300_K_per_cm3": 7.8e+20, "valence_top_at": "Γ", "distance_to_the_next_valence_band_eV": 0.0}, "ground_state": {"method": "r²SCAN", "program": "dft", "energy_above_hull_meV_per_atom": 0, "magnetic_order": "none"}, "run_times": {"this_property": ["r²SCAN single point with band energies, 5 runs (38 atoms, 24 k-points): from 9 s (bands at 50 k-points) to 98 s (bands at 320 k-points) on 16 vCPUs, summing to 4.0 min.", "r²SCAN single point with band energies (38 atoms, 24 k-points, bands at 1 k-point): 15 s on 4 vCPUs (Intel Xeon).", "BoltzTraP2, band interpolation and Boltzmann transport (38 atoms, 13 bands, 555 irreducible k-points): 6 s on 4 vCPUs (AMD EPYC).", "Together these used 65 vCPU-minutes."]}}